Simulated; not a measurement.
{"title": "Diffusion of F through Ta₂N, as an interstitial", "series": ["F in conducting nitrides, between the sites", "Light impurities in Ta₂N, between the sites"], "method": "Plane-wave PAW DFT in VASP 6.6.1, in a neutral periodic cell of the ideal crystal, of fixed size, with no spin–orbit coupling. The supercells have no spin, though PBEsol tested the guest's main structures for a moment. The learned potentials PET-OMat-S 1.0 and PET-MAD-S 1.6 proposed structures and shaped the optimiser's steps, and give none of the values. r²SCAN relaxed them with quicker settings: a coarse 2×2×2 k-mesh, a smearing of 0.2 eV, a cutoff of 400 eV, and softer PAW datasets, some with fewer semicore shells. Those also gave the guest's force constants, by central differences with the host held still. Its final energies are single points at 500 eV, with the recommended or harder datasets, on a 5×5×5 mesh in the coarse mesh's density (Harris's energy), extrapolated from a smearing of 0.1 eV to none. For those each structure was given any symmetry that it had within 0.1 Å, and stretched to those datasets' lattice, which was relaxed at 800 eV. r²SCAN+rVV10, PBEsol and RPBE gave single points at those structures on the coarse mesh, stretched to each one's own lattice (for r²SCAN+rVV10 only to first order, by the pressure), and take r²SCAN's correction for the mesh and its force constants. Each relaxed its own gases and elements.", "search": "Between them the potentials found 20 forms and tried 88 paths. r²SCAN's runs on those that could matter numbered 11 for single points, 1 for relaxations and 6 for searches for saddles. Each new saddle that converged was followed down to its ends. Twenty random cases were searched again, harder and from another seed but with the same potentials. They gave no path that was over 0.02 eV (1%) lower. The guest may push out a host atom that stays near, but the crystal has no other defect. In a real film, grain boundaries are often much faster than the lattice.", "definitions": "A migration barrier is the highest saddle of the lowest path found on which the guest can travel without end in those directions, over its lowest form. Directions are on the conventional cell's three axes. The diffusivity is a lone interstitial's, from harmonic transition-state theory for each hop found, summed over the crystal's network of them. It counts only the guest's own vibrations, and leaves out the host's, tunnelling, recrossing, expansion, melting and changes of phase. The theory fails where a barrier is under a few kT, and an error of 0.1 eV is 0.75 decades at 400 °C. The activation energy and D₀ are those of the tangent to ln D against 1/kT. The permeability is the interstitials' steady flux times a film's thickness, with 1 bar of each named gas on one side and no guest on the other. It assumes a dilute solution, surfaces in equilibrium with the gases, and that no compound of the guest forms, so under a reactive gas it's only a coefficient, to be scaled down to the guest's real activity. A relaxation volume is the defect's swelling of the crystal at a fixed shape: the rise in the cell's pressure times its volume, over the bulk modulus for an even scaling of the perfect crystal. A free crystal's can differ much where the crystal is anisotropic or its atoms shift under pressure, and a small one even in sign. The strain energy is roughly what the even swelling would release, and hasn't been taken off.", "known_errors": "We found no sound measurement for this sort of guest and host, so these values are unchecked. In tests, a still finer mesh moved barriers by up to 0.04 eV (3%) in eight cases, harder datasets at 600 eV by up to 0.01 eV (1%) in six, and a self-consistent density by as much in five. The fine mesh's own correction can be 0.2 eV (about 10%), so the path that the coarse one chose may not be quite the lowest. The cell's size wasn't tested. Relaxation volumes come from the coarse mesh, and were up to 12% off for five interstitials, and probably about 20% for copper's vacancy, though one doubtful test gave 50%. A hop that seemed to lie well under the highest had only one single point, which can miss its top.", "host": {"name": "Ta₂N", "structure": "ε-Fe₂N type, a hexagonal metal with half its octahedral holes filled", "space_group": "P-31m (162)", "r²SCAN lattice constants, Å": [5.297, 5.297, 4.936], "r²SCAN bulk modulus, under a uniform stretch with no relaxation, GPa": 302, "supercell": "108 sites, about 12 Å or more from their images", "formation energy, eV per atom": {"r²SCAN": -1.01, "r²SCAN+rVV10": -1.06, "PBEsol": -1.05, "RPBE": -0.78}, "r²SCAN mean Bader charges, e": {"Ta": 0.9, "N": -1.81}}, "traps": "In r²SCAN, the N vacancy binds this guest by 0.90 eV. In r²SCAN, the Ta vacancy binds this guest by 2.51 eV. With vacancies in equilibrium, r²SCAN has at most about 10^-1 of the guests as interstitials at 400 °C. So a measured diffusivity would be that much lower, unless the guest moves faster with vacancies, which wasn't calculated. Such traps lower the effective diffusivity, but not the steady permeation by interstitials.", "values": {"migration barrier within the (0 0 1) plane, eV": {"static": {"r²SCAN": 0.95, "r²SCAN+rVV10": 0.96, "PBEsol": 0.83, "RPBE": 0.79}, "with zero-point energies": {"r²SCAN": 0.9, "r²SCAN+rVV10": 0.91, "PBEsol": 0.79, "RPBE": 0.74}}, "migration barrier in all three dimensions, eV": {"static": {"r²SCAN": 1.23, "r²SCAN+rVV10": 1.25, "PBEsol": 1.24, "RPBE": 1.11}, "with zero-point energies": {"r²SCAN": 1.21, "r²SCAN+rVV10": 1.23, "PBEsol": 1.22, "RPBE": 1.09}}, "agreement": "r²SCAN, r²SCAN+rVV10, PBEsol and RPBE put the lowest static barrier from 0.79 to 0.96 eV, a spread of 18% of r²SCAN's value.", "diffusivity in the fastest direction": {"direction, in r²SCAN at 400 °C": "within the (0 0 1) plane", "log₁₀ D, with D in m²/s": {"100 °C": {"r²SCAN": -19.1, "r²SCAN+rVV10": -19.2, "PBEsol": -17.5, "RPBE": -16.9}, "400 °C": {"r²SCAN": -13.5, "r²SCAN+rVV10": -13.5, "PBEsol": -12.6, "RPBE": -12.3}, "800 °C": {"r²SCAN": -10.8, "r²SCAN+rVV10": -10.9, "PBEsol": -10.3, "RPBE": -10.1}}, "activation energy at 400 °C, eV": {"r²SCAN": 0.94, "r²SCAN+rVV10": 0.95, "PBEsol": 0.82, "RPBE": 0.78}, "log₁₀ D₀ at 400 °C, with D₀ in m²/s": {"r²SCAN": -6.4, "r²SCAN+rVV10": -6.4, "PBEsol": -6.5, "RPBE": -6.4}}, "diffusivity in the slowest direction": {"direction, in r²SCAN at 400 °C": "along [0 0 1]", "log₁₀ D, with D in m²/s": {"100 °C": {"r²SCAN": -22.8, "r²SCAN+rVV10": -23.1, "PBEsol": -23.0, "RPBE": -21.2}, "400 °C": {"r²SCAN": -15.4, "r²SCAN+rVV10": -15.6, "PBEsol": -15.5, "RPBE": -14.5}, "800 °C": {"r²SCAN": -12.0, "r²SCAN+rVV10": -12.1, "PBEsol": -12.1, "RPBE": -11.4}}, "activation energy at 400 °C, eV": {"r²SCAN": 1.23, "r²SCAN+rVV10": 1.25, "PBEsol": 1.24, "RPBE": 1.11}, "log₁₀ D₀ at 400 °C, with D₀ in m²/s": {"r²SCAN": -6.2, "r²SCAN+rVV10": -6.2, "PBEsol": -6.2, "RPBE": -6.2}}, "log₁₀ of the permeability in the fastest direction, in atoms m⁻¹ s⁻¹": {"under F₂": {"100 °C": {"r²SCAN": 10.2, "r²SCAN+rVV10": 11.3, "PBEsol": 6.8, "RPBE": 2.2}, "400 °C": {"r²SCAN": 13.5, "r²SCAN+rVV10": 14.1, "PBEsol": 11.6, "RPBE": 9.0}, "800 °C": {"r²SCAN": 15.0, "r²SCAN+rVV10": 15.4, "PBEsol": 13.8, "RPBE": 12.3}}, "under HF and H₂": {"100 °C": {"r²SCAN": -27.2, "r²SCAN+rVV10": -26.1, "PBEsol": -30.3, "RPBE": -33.5}, "400 °C": {"r²SCAN": -7.4, "r²SCAN+rVV10": -6.8, "PBEsol": -9.2, "RPBE": -10.9}, "800 °C": {"r²SCAN": 1.8, "r²SCAN+rVV10": 2.2, "PBEsol": 0.7, "RPBE": -0.4}}}}, "the lowest form, in r²SCAN": {"form": "The guest lies 1.57 Å from the nearest site, which is one of Ta.", "guest's nearest atoms' distances, Å": {"Ta": [2.04, 2.07, 2.13, 2.13], "N": [2.24, 2.45, 2.45]}, "guest's Bader charge, e": -0.83, "guest's Bader volume, Å³": 7.5, "quanta of the guest's vibrations, meV": [50, 55, 81], "relaxation volume, Å³": 8.2, "strain energy of the fixed cell, eV": 0.04, "atoms around the guest (x y z from it, Å)": "Ta 1.86 0.00 -0.83; Ta -0.37 0.00 2.04; Ta -1.26 -1.62 -0.57; Ta -1.26 1.62 -0.57; N -2.13 0.00 0.68; N 0.56 1.52 -1.83; N 0.56 -1.52 -1.83; Ta -0.31 0.00 -3.10; Ta 2.33 -1.51 1.84; Ta 2.33 1.51 1.84; N 3.30 0.00 0.66; Ta 1.45 3.04 -0.58; Ta 1.45 -3.04 -0.58"}, "the highest saddle for travel within the (0 0 1) plane, in r²SCAN": {"on a hop in which": "the guest moves 1.45 Å", "form": "The guest lies 1.72 Å from the nearest site, which is one of Ta.", "guest's nearest atoms' distances, Å": {"Ta": [2.09, 2.09, 2.32, 2.32], "N": [2.57, 2.57]}, "guest's Bader charge, e": -0.88, "guest's Bader volume, Å³": 8.3, "quanta of the guest's vibrations across the path, meV": [26, 63], "relaxation volume, Å³": 8.1, "strain energy of the fixed cell, eV": 0.04, "atoms around the guest (x y z from it, Å)": "Ta -1.15 -0.89 1.50; Ta 1.15 -0.89 -1.50; Ta 1.80 0.73 1.26; Ta -1.80 0.73 -1.26; N -0.01 0.72 2.47; N 0.01 0.72 -2.47; N 2.61 -0.82 0.04; N -2.61 -0.82 -0.04; Ta -0.88 2.32 1.28; Ta 0.88 2.32 -1.28; Ta 1.76 -2.39 1.20; Ta -1.76 -2.39 -1.20; N -0.01 -2.38 2.51; N 0.01 -2.38 -2.51"}, "the highest saddle for travel in all three dimensions, in r²SCAN": {"on a hop in which": "the guest moves 2.5 Å", "form": "The guest lies 1.7 Å from the nearest site, which is one of Ta.", "guest's nearest atoms' distances, Å": {"Ta": [2.05, 2.05, 2.13, 2.27], "N": [2.23, 2.23, 2.3]}, "guest's Bader charge, e": -0.83, "guest's Bader volume, Å³": 7.5, "quanta of the guest's vibrations across the path, meV": [72, 74], "relaxation volume, Å³": 9.9, "strain energy of the fixed cell, eV": 0.06, "atoms around the guest (x y z from it, Å)": "Ta -0.67 -1.78 0.76; Ta -0.67 1.78 0.76; Ta 0.52 0.00 -2.06; N 1.40 1.57 -0.76; N 1.40 -1.57 -0.76; Ta 2.22 0.00 0.51; N -1.37 0.00 1.85; Ta 0.37 0.00 3.08; Ta -3.14 0.00 0.58; Ta -2.24 -1.55 -1.95; Ta -2.24 1.55 -1.95; N -1.34 0.00 -3.16; N -1.39 3.10 -0.71; N -1.39 -3.10 -0.71"}, "path": {"about": "These hops can be repeated without end, with any steps between forms that differ by under 0.35 Å, which are taken to have no barrier and aren't listed. Energies here are r²SCAN's with the quicker settings, which can be 0.1 eV or more off, over form A, which is the lowest. A form with no energy wasn't fully relaxed in DFT, and its shape may be a learned potential's. A is in none of these hops, so the barrier includes their forms' height over it, and reaching them from A may cost more.", "forms": {"A": {"energy, eV": 0.0, "form": "The guest lies 1.57 Å from the nearest site, which is one of Ta.", "guest's nearest atoms' distances, Å": {"Ta": [2.04, 2.07, 2.13, 2.13], "N": [2.24, 2.45, 2.45]}}, "B": {"energy, eV": null, "form": "The guest lies 1.5 Å from the nearest site, which is one of Ta.", "guest's nearest atoms' distances, Å": {"Ta": [2.06, 2.06, 2.65, 2.66]}}, "C": {"energy, eV": null, "form": "The guest lies 2.11 Å from the nearest site, which is one of Ta.", "guest's nearest atoms' distances, Å": {"Ta": [2.28, 2.28, 2.3, 2.31, 2.33, 2.33], "N": [2.49, 2.49]}}}, "hops": [{"from": "B", "to": "C", "in which": "the guest moves 1.45 Å", "top, eV": 0.85}, {"from": "C", "to": "B", "in which": "the guest moves 1.45 Å", "top, eV": 0.85}]}, "run_times": ["a perfect crystal, relaxed in r²SCAN in VASP, 3 runs (1 to 9 atoms): 60 to 1,404 s each on 32 vCPUs (AMD EPYC, Intel Xeon).", "a perfect crystal, relaxed in PBEsol in VASP, 2 runs (1 to 9 atoms): 65 to 1,198 s each on 32 vCPUs (Intel Xeon).", "a perfect crystal, relaxed in RPBE in VASP, 2 runs (1 to 9 atoms): 53 to 1,016 s each on 32 vCPUs (AMD EPYC, Intel Xeon).", "a perfect crystal, relaxed in r²SCAN+rVV10 in VASP, 2 runs (1 to 9 atoms): 73 to 1,318 s each on 32 vCPUs (AMD EPYC).", "a reference gas, relaxed in r²SCAN in VASP, with its vibrations, 4 runs (2 atoms): 197 to 355 s each on 16 vCPUs (AMD EPYC, Intel Xeon).", "a reference gas, relaxed in PBEsol in VASP, with its vibrations, 4 runs (2 atoms): 131 to 195 s each on 16 vCPUs (AMD EPYC, Intel Xeon).", "a reference gas, relaxed in RPBE in VASP, with its vibrations, 4 runs (2 atoms): 90 to 185 s each on 16 vCPUs (AMD EPYC).", "a reference gas, relaxed in r²SCAN+rVV10 in VASP, with its vibrations, 4 runs (2 atoms): 550 to 1,448 s each on 16 vCPUs (AMD EPYC).", "single points in r²SCAN and r²SCAN+rVV10 in VASP, with Bader charges by critic2, and r²SCAN's levels on the fine mesh, 5 runs (108 to 109 atoms): 2,813 to 6,535 s each on 32 vCPUs (AMD EPYC, Intel Xeon).", "a PBEsol single point in VASP, on the coarse mesh, 5 runs (108 to 109 atoms): 545 to 1,016 s each on 16 vCPUs (AMD EPYC, Intel Xeon).", "a RPBE single point in VASP, on the coarse mesh, 5 runs (108 to 109 atoms): 904 to 1,174 s each on 16 vCPUs (AMD EPYC).", "a search for forms and paths with the learned potential PET-OMat-S 1.0, which only proposes structures (109 atoms): 1,085 s on 8 vCPUs (AMD EPYC).", "a search for forms and paths with the learned potential PET-MAD-S 1.6, which only proposes structures (109 atoms): 1,127 s on 8 vCPUs (AMD EPYC).", "the choice of the next runs, with any further paths from the learned potential PET-OMat-S 1.0, 6 runs: 1 to 3 s each on 4 vCPUs (AMD EPYC).", "a r²SCAN single point in VASP, to screen a proposed structure, 11 runs (109 atoms): 548 to 1,553 s each on 16 vCPUs (AMD EPYC, Intel Xeon).", "a r²SCAN relaxation in VASP, with the guest's force constants (109 atoms): 2,053 s on 32 vCPUs (AMD EPYC).", "a r²SCAN search for a saddle in VASP, with the guest's force constants and a descent to its ends, 4 runs (109 atoms): 1,958 to 5,764 s each on 32 vCPUs (AMD EPYC, Intel Xeon).", "a r²SCAN search for a saddle in VASP, from an elastic band, with the guest's force constants and a descent to its ends, 2 runs (109 atoms): 10,848 to 11,664 s each on 32 vCPUs (AMD EPYC).", "PBEsol single points in VASP, with and without spin, 2 runs (109 atoms): 1,271 to 1,406 s each on 16 vCPUs (AMD EPYC, Intel Xeon)."]}